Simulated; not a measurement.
{"material": "Pm-3m SrZrO₃(100) on F-43m AlP(110)", "family": "junctions of semiconductors and insulators", "design": {"substrate": "AlP", "film": "SrZrO3 Pm-3m", "fit": 1}, "method": "One abrupt interface between two stoichiometric slabs in vacuum, at 0 K, with the film strained to the substrate. Each crystal was relaxed beforehand in r²SCAN+rVV10 in VASP. The learned potential PET-MAD ranked its faces and endings, and with D3 chose the arrangement, and but for a ferromagnet set the film's thinning and inner displacements and each slab's far face, which DFT holds as they are. r²SCAN+rVV10 in our DFT code (PAW, 480 eV, dipole correction) relaxed up to 6 Å on each side of the interface, and the same atoms of each slab alone, for up to three pairs of endings. The values are those of the pair with the highest work of separation less what its two cuts cost in the potential. Band edges are those of the unstrained bulk crystals in HSE06, plus any spin–orbit shift from r²SCAN in VASP, lined up by the atoms' potentials in each slab's middle, and followed to the interface along any field there.", "check_against_measurements": {"summary": "The valence offsets were compared with published measurements on 103 pairs, whatever face was measured, and the conduction offsets on 40, many of them derived from measured gaps. They were 0.91 and 0.93 eV off (root mean square). Half of the valence offsets were within 0.38 eV, but 19 missed by over 1 eV, and the worst by 3.9 eV. Sorted afterwards, those with a face that is said to be made neutral by a partly filled plane, or with a warning of a field, did no better than predicting no change, and those with a gap of over 6 eV were about 1.2 eV off. The work and the dipole are unchecked. About a fifth of the library was added after this comparison: most of its magnets, ordered alloys and semimetals, every crystal of over 24 atoms, and those with Pr, Nd or a noble gas.", "properties": {"valence offset": {"bar": "missed, with a mean error in a change of 0.92 eV, against a bar of 0.35 and 1.76 for predicting no change", "least_change_taken_as_resolved": "0.95 eV"}, "conduction offset": {"bar": "missed, with a mean error in a change of 0.70 eV, against a bar of 0.35 and 1.42 for predicting no change", "least_change_taken_as_resolved": "0.95 eV"}}}, "warnings": ["Nothing tests whether the two crystals would react, or whether this interface could be grown. Other faces, endings or oxygen contents can give very different values."], "caution": "Some of these results are doubtful; see the notes after them.", "substrate": {"formula": "AlP", "space_group": "F-43m", "lattice_lengths_A": [5.464, 5.464, 5.464], "face": "(110)", "cells_in_the_ending": 1, "outer_planes_before_relaxing": "AlP, AlP at 1.9 Å", "hse06_gap_eV": 2.27, "spin_orbit_coupling_included": false, "bare_ionisation_energy_eV": 6.29, "bare_electron_affinity_eV": 4.03}, "film": {"formula": "SrZrO3", "space_group": "Pm-3m", "lattice_lengths_A": [4.14, 4.14, 4.14], "face": "(100)", "cells_in_the_ending": 1, "outer_planes_before_relaxing": "ZrO₂, SrO at 2.1 Å", "hse06_gap_eV": 4.85, "spin_orbit_coupling_included": true, "bare_ionisation_energy_eV": 6.28, "bare_electron_affinity_eV": 1.43}, "fit": "6 cells of SrZrO₃(100) on 5 of AlP(110), with [012] along [1-11], in 105.5 Å² and 250 atoms; the film is strained by +4.3% and −1.6% in the plane and −0.3% along its normal", "values": {"valence_offset_eV": -1.89, "conduction_offset_eV": 0.69, "work_of_separation_J_per_m2": 1.24, "shortest_distance_across_A": 1.74, "interface_dipole_eV": -1.91, "alignment": "straddling (type I), with the lower conduction edge in AlP and the higher valence edge in AlP"}, "standard_errors": {"work_of_separation_J_per_m2": 0.02, "valence_offset_eV": 0.28, "conduction_offset_eV": 0.28, "interface_dipole_eV": 0.76, "shortest_distance_across_A": 0.03}, "definitions": {"valence_offset_eV": "The film's valence edge less the substrate's.", "conduction_offset_eV": "The film's conduction edge less the substrate's.", "work_of_separation_J_per_m2": "The energy to part the interface into two relaxed slabs, with the film still strained.", "shortest_distance_across_A": "The shortest distance between an atom of the substrate and one of the film.", "interface_dipole_eV": "How far joining raises the film's levels against the substrate's, from where a common vacuum level puts them.", "standard_errors": "Rough allowances for tied endings, a field in a slab or charge in r²SCAN's bands. They aren't statistical, and leave out the method's own error."}, "search": ["the learned potential PET-MAD, with D3's dispersion, relaxed 32 placings of 2 pairs of endings, and has a work of separation of 1.22 J/m² for this one", "AlP ends, before relaxing and in one cell of its face, in AlP, AlP at 1.9 Å", "SrZrO₃ ends, before relaxing and in one cell of its face, in ZrO₂, SrO at 2.1 Å"], "other_endings": ["in the same DFT with SrZrO₃ ending in SrO, ZrO₂ at 2.1 Å, which ranks 0.06 J/m² behind: valence offset −2.45 eV, conduction offset +0.13 eV, dipole −3.42 eV and work of separation 1.19 J/m²", "another pair of endings ties with the first, in this ranking or in the potential's alone, so its values could have come first"], "bonding": "shortest distance across 1.74 Å (O–Al, the film's atom first); contacts within 1.17 times their covalent radii and 0.7 Å of both atoms' shortest: O–Al 2.8 per nm² at 1.74–1.79 Å, Zr–P 4.7 per nm² at 2.73–3.28 Å, Zr–Al 0.9 per nm² at 3.34 Å", "structure": {"cell_A": [[-7.727, 5.464, 0.0], [-3.863, -10.927, 0.0], [0.0, 0.0, 51.84]], "symbols": "Al P Al P Al P Al P Al P Al P Al P Al P Al P Al P Al P Al P Al P Al P Al P Al P Al P Al P Al P Al P Al P Al P Al P Al P Al P Al P Al P Al P Al P Al P Al P Al P Al P Al P Al P Al P Al P Al P Al P Al P Al P Al P Al P Al P Al P Al P Al P Al P Al P Al P Sr O Zr O O Sr O Zr O O Sr O Zr O O Sr O Zr O O Sr O Zr O O Sr O Zr O O Sr O Zr O O Sr O Zr O O Sr O Zr O O Sr O Zr O O Sr O Zr O O Sr O Zr O O Sr O Zr O O Sr O Zr O O Sr O Zr O O Sr O Zr O O Sr O Zr O O Sr O Zr O O Sr O Zr O O Sr O Zr O O Sr O Zr O O Sr O Zr O O Sr O Zr O O Sr O Zr O O Sr O Zr O O Sr O Zr O O Sr O Zr O O Sr O Zr O O Sr O Zr O O Sr O Zr O O", "substrate_atoms": 100, "positions_from_the_learned_potential_A": [[-5.8, -3.14, 7.29], [-7.73, -4.24, 6.68], [-7.73, -5.46, 8.7], [-5.8, -1.36, 8.8], [-5.79, -2.75, 10.74], [-7.73, -4.12, 10.7], [-7.73, -5.46, 12.64], [-5.8, -1.37, 12.64], [-5.8, -2.73, 14.58], [-7.73, -4.1, 14.58], [-7.73, -5.46, 16.51], [-5.8, -1.37, 16.51], [-5.8, -2.73, 18.44], [-7.73, -4.1, 18.44], [-7.72, -5.53, 20.29], [-5.79, -1.35, 20.37], [-5.77, -2.8, 22.25], [-7.74, -4.06, 22.13], [-7.68, -5.77, 23.63], [-5.83, -1.5, 24.2], [-5.8, 2.33, 7.29], [-7.73, 1.22, 6.68], [-7.73, 0.0, 8.7], [-5.8, 4.1, 8.8], [-5.79, 2.72, 10.74], [-7.73, 1.34, 10.7], [-7.73, 0.0, 12.64], [-9.66, -6.83, 12.64], [-5.8, 2.73, 14.58], [-7.73, 1.37, 14.58], [-7.73, 0.0, 16.51], [-9.66, -6.83, 16.51], [-5.8, 2.73, 18.44], [-7.73, 1.37, 18.44], [-7.73, 0.02, 20.4], [-5.81, 4.06, 20.4], [-5.85, 2.71, 22.38], [-7.77, 1.33, 22.41], [-7.82, -0.19, 24.29], [-9.62, -6.84, 24.29], [-1.94, -3.14, 7.29], [-3.87, -4.24, 6.68], [-3.86, -5.46, 8.7], [-1.93, -1.36, 8.8], [-1.93, -2.75, 10.74], [-3.86, -4.12, 10.7], [-3.86, -5.46, 12.64], [-1.93, -1.37, 12.64], [-1.93, -2.73, 14.58], [-3.86, -4.1, 14.58], [-3.86, -5.46, 16.51], [-1.93, -1.37, 16.51], [-1.93, -2.73, 18.44], [-3.86, -4.1, 18.44], [-3.86, -5.48, 20.33], [-1.93, -1.37, 20.38], [-1.91, -2.7, 22.34], [-3.81, -4.1, 22.22], [-3.71, -5.55, 24.05], [-1.86, -1.4, 24.38], [-5.8, -8.6, 7.29], [-3.87, 1.22, 6.68], [-3.86, 0.0, 8.7], [-5.8, -6.83, 8.8], [-5.79, -8.21, 10.74], [-3.86, 1.34, 10.7], [-3.86, 0.0, 12.64], [-5.8, -6.83, 12.64], [-5.8, -8.2, 14.58], [-3.86, 1.37, 14.58], [-3.86, 0.0, 16.51], [-5.8, -6.83, 16.51], [-5.8, -8.2, 18.44], [-3.86, 1.37, 18.44], [-3.85, 0.01, 20.35], [-5.78, -6.86, 20.39], [-5.75, -8.17, 22.4], [-3.86, 1.41, 22.3], [-3.86, -0.42, 23.72], [-5.78, -6.82, 24.35], [-9.66, -3.14, 7.29], [-3.87, -9.7, 6.68], [-3.86, -10.92, 8.7], [-9.66, -1.36, 8.8], [-9.66, -2.75, 10.74], [-3.86, -9.59, 10.7], [0.0, 0.0, 12.64], [-9.66, -1.37, 12.64], [-9.66, -2.73, 14.58], [-3.86, -9.56, 14.58], [0.0, 0.0, 16.51], [-9.66, -1.37, 16.51], [-9.66, -2.73, 18.44], [-3.86, -9.56, 18.44], [-0.0, 0.0, 20.39], [-9.65, -1.36, 20.34], [-9.7, -2.74, 22.25], [-3.87, -9.59, 22.34], [-11.55, -5.38, 24.38], [-9.68, -1.64, 24.25], [-2.95, -2.34, 44.91], [-6.47, -1.6, 45.16], [-6.11, -1.46, 43.15], [-4.31, -0.56, 43.09], [-5.33, -3.36, 43.08], [-2.99, -2.38, 41.01], [-6.34, -1.54, 41.06], [-6.16, -1.49, 39.01], [-4.23, -0.58, 39.01], [-5.2, -3.31, 39.01], [-3.26, -2.4, 36.94], [-6.16, -1.49, 36.94], [-6.16, -1.49, 34.88], [-4.23, -0.58, 34.88], [-5.2, -3.31, 34.88], [-3.26, -2.4, 32.82], [-6.16, -1.49, 32.82], [-6.2, -1.43, 30.75], [-4.16, -0.66, 30.62], [-5.25, -3.3, 30.68], [-3.26, -2.41, 28.83], [-6.44, -0.91, 28.72], [-6.2, -1.68, 26.9], [-4.16, -0.64, 27.15], [-5.42, -3.35, 27.41], [-4.88, -7.8, 44.91], [-8.4, -7.07, 45.16], [-8.04, -6.93, 43.15], [-6.24, -6.02, 43.09], [-3.4, 2.1, 43.08], [-4.92, -7.85, 41.01], [-8.28, -7.01, 41.06], [-8.09, -6.95, 39.01], [-6.16, -6.04, 39.01], [-3.26, 2.15, 39.01], [-5.2, -7.86, 36.94], [-8.09, -6.95, 36.94], [-8.09, -6.95, 34.88], [-6.16, -6.04, 34.88], [-3.26, 2.15, 34.88], [-5.2, -7.86, 32.82], [-8.09, -6.95, 32.82], [-8.13, -6.93, 30.78], [-6.1, -6.12, 30.7], [-3.34, 2.1, 30.75], [-5.34, -7.91, 28.85], [-8.27, -6.96, 28.77], [-8.09, -6.99, 26.72], [-6.3, -6.08, 27.36], [-3.28, 2.06, 26.89], [-6.81, -4.16, 44.91], [-10.33, -3.42, 45.16], [-9.98, -3.29, 43.15], [-8.18, -2.38, 43.09], [-9.2, -5.18, 43.08], [-6.85, -4.2, 41.01], [-10.21, -3.37, 41.06], [-10.03, -3.31, 39.01], [-8.09, -2.4, 39.01], [-9.06, -5.13, 39.01], [-7.13, -4.22, 36.94], [-10.03, -3.31, 36.94], [-10.03, -3.31, 34.88], [-8.09, -2.4, 34.88], [-9.06, -5.13, 34.88], [-7.13, -4.22, 32.82], [-10.03, -3.31, 32.82], [-10.07, -3.33, 30.78], [-8.21, -2.15, 30.72], [-8.77, -4.97, 30.87], [-7.44, -4.31, 28.72], [-10.14, -3.6, 28.7], [-10.02, -3.27, 26.65], [-8.13, -2.37, 27.07], [-8.98, -5.1, 26.8], [-8.74, -0.52, 44.91], [-4.53, -5.24, 45.16], [-4.18, -5.11, 43.15], [-2.38, -4.2, 43.09], [-3.4, -7.0, 43.08], [-8.79, -0.56, 41.01], [-4.41, -5.19, 41.06], [-4.23, -5.13, 39.01], [-2.3, -4.22, 39.01], [-3.26, -6.95, 39.01], [-9.06, -0.58, 36.94], [-4.23, -5.13, 36.94], [-4.23, -5.13, 34.88], [-2.3, -4.22, 34.88], [-3.26, -6.95, 34.88], [-9.06, -0.58, 32.82], [-4.23, -5.13, 32.82], [-4.23, -5.14, 30.77], [-2.19, -4.42, 31.03], [-3.45, -7.07, 30.68], [-9.17, -0.7, 28.77], [-3.64, -4.87, 28.76], [-4.49, -5.3, 26.99], [-3.51, -4.56, 25.48], [-3.47, -7.11, 27.21], [-4.88, 1.3, 44.91], [-8.4, 2.04, 45.16], [-8.04, 2.18, 43.15], [-6.24, 3.09, 43.09], [-7.26, 0.28, 43.08], [-4.92, 1.26, 41.01], [-8.28, 2.1, 41.06], [-8.09, 2.15, 39.01], [-6.16, 3.06, 39.01], [-7.13, 0.33, 39.01], [-5.2, 1.24, 36.94], [-8.09, 2.15, 36.94], [-8.09, 2.15, 34.88], [-6.16, 3.06, 34.88], [-7.13, 0.33, 34.88], [-5.2, 1.24, 32.82], [-8.09, 2.15, 32.82], [-8.1, 2.09, 30.79], [-6.32, 3.33, 30.76], [-6.77, 0.54, 31.0], [-5.07, 1.26, 28.81], [-8.27, 1.64, 28.65], [-7.94, 2.32, 26.81], [-6.17, 2.95, 27.22], [-7.66, 0.51, 25.91], [-10.67, -5.98, 44.91], [-2.6, 0.22, 45.16], [-2.25, 0.36, 43.15], [-4.31, -9.66, 43.09], [-1.47, -1.54, 43.08], [-10.72, -6.03, 41.01], [-2.48, 0.28, 41.06], [-2.3, 0.33, 39.01], [-4.23, -9.69, 39.01], [-1.33, -1.49, 39.01], [-7.13, 4.88, 36.94], [-2.3, 0.33, 36.94], [-2.3, 0.33, 34.88], [-4.23, -9.69, 34.88], [-1.33, -1.49, 34.88], [-7.13, 4.88, 32.82], [-2.3, 0.33, 32.82], [-2.27, 0.28, 30.77], [-4.13, -9.89, 30.96], [-1.51, -1.63, 30.65], [-7.07, 4.93, 28.75], [-1.9, 0.6, 28.72], [-2.4, 0.21, 26.8], [-3.96, -9.95, 25.93], [-1.32, -1.54, 27.35]], "relaxed_positions_A": [[-5.8, -3.14, 7.29], [-7.73, -4.24, 6.68], [-7.73, -5.46, 8.7], [-5.8, -1.36, 8.8], [-5.79, -2.75, 10.74], [-7.73, -4.12, 10.7], [-7.73, -5.46, 12.64], [-5.8, -1.37, 12.64], [-5.8, -2.73, 14.58], [-7.73, -4.1, 14.58], [-7.73, -5.46, 16.51], [-5.8, -1.37, 16.51], [-5.8, -2.73, 18.44], [-7.73, -4.1, 18.44], [-7.73, -5.53, 20.3], [-5.79, -1.35, 20.37], [-5.78, -2.8, 22.25], [-7.75, -4.05, 22.14], [-7.71, -5.75, 23.66], [-5.84, -1.5, 24.2], [-5.8, 2.33, 7.29], [-7.73, 1.22, 6.68], [-7.73, 0.0, 8.7], [-5.8, 4.1, 8.8], [-5.79, 2.72, 10.74], [-7.73, 1.34, 10.7], [-7.73, 0.0, 12.64], [-9.66, -6.83, 12.64], [-5.8, 2.73, 14.58], [-7.73, 1.37, 14.58], [-7.73, 0.0, 16.51], [-9.66, -6.83, 16.51], [-5.8, 2.73, 18.44], [-7.73, 1.37, 18.44], [-7.74, 0.03, 20.41], [-5.82, 4.06, 20.4], [-5.85, 2.72, 22.39], [-7.77, 1.33, 22.43], [-7.83, -0.19, 24.31], [-9.64, -6.84, 24.31], [-1.94, -3.14, 7.29], [-3.87, -4.24, 6.68], [-3.86, -5.46, 8.7], [-1.93, -1.36, 8.8], [-1.93, -2.75, 10.74], [-3.86, -4.12, 10.7], [-3.86, -5.46, 12.64], [-1.93, -1.37, 12.64], [-1.93, -2.73, 14.58], [-3.86, -4.1, 14.58], [-3.86, -5.46, 16.51], [-1.93, -1.37, 16.51], [-1.93, -2.73, 18.44], [-3.86, -4.1, 18.44], [-3.86, -5.48, 20.34], [-1.93, -1.37, 20.38], [-1.91, -2.7, 22.35], [-3.82, -4.1, 22.23], [-3.72, -5.55, 24.07], [-1.88, -1.39, 24.38], [-5.8, -8.6, 7.29], [-3.87, 1.22, 6.68], [-3.86, 0.0, 8.7], [-5.8, -6.83, 8.8], [-5.79, -8.21, 10.74], [-3.86, 1.34, 10.7], [-3.86, 0.0, 12.64], [-5.8, -6.83, 12.64], [-5.8, -8.2, 14.58], [-3.86, 1.37, 14.58], [-3.86, 0.0, 16.51], [-5.8, -6.83, 16.51], [-5.8, -8.2, 18.44], [-3.86, 1.37, 18.44], [-3.86, 0.01, 20.36], [-5.79, -6.86, 20.39], [-5.76, -8.16, 22.41], [-3.87, 1.41, 22.32], [-3.88, -0.4, 23.76], [-5.81, -6.81, 24.37], [-9.66, -3.14, 7.29], [-3.87, -9.7, 6.68], [-3.86, -10.92, 8.7], [-9.66, -1.36, 8.8], [-9.66, -2.75, 10.74], [-3.86, -9.59, 10.7], [0.0, 0.0, 12.64], [-9.66, -1.37, 12.64], [-9.66, -2.73, 14.58], [-3.86, -9.56, 14.58], [0.0, 0.0, 16.51], [-9.66, -1.37, 16.51], [-9.66, -2.73, 18.44], [-3.86, -9.56, 18.44], [-0.01, 0.01, 20.4], [-9.66, -1.36, 20.35], [-9.71, -2.74, 22.26], [-3.88, -9.58, 22.36], [-11.57, -5.37, 24.4], [-9.68, -1.65, 24.28], [-2.94, -2.34, 44.92], [-6.46, -1.6, 45.17], [-6.11, -1.46, 43.16], [-4.31, -0.56, 43.1], [-5.33, -3.36, 43.09], [-2.99, -2.38, 41.02], [-6.34, -1.54, 41.07], [-6.16, -1.49, 39.02], [-4.23, -0.58, 39.02], [-5.19, -3.31, 39.02], [-3.26, -2.4, 36.95], [-6.16, -1.49, 36.95], [-6.16, -1.49, 34.89], [-4.23, -0.58, 34.89], [-5.19, -3.31, 34.89], [-3.26, -2.4, 32.83], [-6.16, -1.49, 32.83], [-6.19, -1.43, 30.75], [-4.14, -0.68, 30.64], [-5.26, -3.31, 30.7], [-3.25, -2.42, 28.84], [-6.43, -0.9, 28.73], [-6.19, -1.66, 26.9], [-4.15, -0.64, 27.15], [-5.42, -3.35, 27.42], [-4.87, -7.8, 44.92], [-8.39, -7.07, 45.17], [-8.04, -6.93, 43.16], [-6.24, -6.02, 43.1], [-3.4, 2.1, 43.09], [-4.92, -7.85, 41.02], [-8.27, -7.01, 41.07], [-8.09, -6.95, 39.02], [-6.16, -6.04, 39.02], [-3.26, 2.15, 39.02], [-5.19, -7.86, 36.95], [-8.09, -6.95, 36.95], [-8.09, -6.95, 34.89], [-6.16, -6.04, 34.89], [-3.26, 2.15, 34.89], [-5.19, -7.86, 32.83], [-8.09, -6.95, 32.83], [-8.11, -6.93, 30.79], [-6.09, -6.13, 30.72], [-3.35, 2.09, 30.75], [-5.3, -7.91, 28.85], [-8.28, -6.93, 28.78], [-8.08, -7.0, 26.73], [-6.29, -6.09, 27.38], [-3.27, 2.06, 26.91], [-6.81, -4.16, 44.92], [-10.32, -3.42, 45.17], [-9.97, -3.29, 43.16], [-8.17, -2.38, 43.1], [-9.19, -5.18, 43.09], [-6.85, -4.2, 41.02], [-10.2, -3.37, 41.07], [-10.02, -3.31, 39.02], [-8.09, -2.4, 39.02], [-9.05, -5.13, 39.02], [-7.12, -4.22, 36.95], [-10.02, -3.31, 36.95], [-10.02, -3.31, 34.89], [-8.09, -2.4, 34.89], [-9.05, -5.13, 34.89], [-7.12, -4.22, 32.83], [-10.02, -3.31, 32.83], [-10.06, -3.33, 30.79], [-8.2, -2.16, 30.73], [-8.78, -4.97, 30.89], [-7.44, -4.31, 28.71], [-10.16, -3.61, 28.71], [-10.01, -3.28, 26.65], [-8.13, -2.37, 27.08], [-8.95, -5.09, 26.76], [-8.74, -0.52, 44.92], [-4.53, -5.24, 45.17], [-4.18, -5.11, 43.16], [-2.38, -4.2, 43.1], [-3.4, -7.0, 43.09], [-8.78, -0.56, 41.02], [-4.41, -5.19, 41.07], [-4.23, -5.13, 39.02], [-2.29, -4.22, 39.02], [-3.26, -6.95, 39.02], [-9.05, -0.58, 36.95], [-4.23, -5.13, 36.95], [-4.23, -5.13, 34.89], [-2.29, -4.22, 34.89], [-3.26, -6.95, 34.89], [-9.05, -0.58, 32.83], [-4.23, -5.13, 32.83], [-4.22, -5.13, 30.78], [-2.2, -4.38, 31.06], [-3.41, -7.05, 30.69], [-9.16, -0.71, 28.76], [-3.63, -4.87, 28.78], [-4.49, -5.29, 27.0], [-3.5, -4.57, 25.49], [-3.47, -7.11, 27.22], [-4.87, 1.3, 44.92], [-8.39, 2.04, 45.17], [-8.04, 2.18, 43.16], [-6.24, 3.09, 43.1], [-7.26, 0.28, 43.09], [-4.92, 1.26, 41.02], [-8.27, 2.1, 41.07], [-8.09, 2.15, 39.02], [-6.16, 3.06, 39.02], [-7.12, 0.33, 39.02], [-5.19, 1.24, 36.95], [-8.09, 2.15, 36.95], [-8.09, 2.15, 34.89], [-6.16, 3.06, 34.89], [-7.12, 0.33, 34.89], [-5.19, 1.24, 32.83], [-8.09, 2.15, 32.83], [-8.09, 2.09, 30.79], [-6.3, 3.32, 30.79], [-6.77, 0.53, 31.02], [-5.07, 1.25, 28.82], [-8.27, 1.63, 28.67], [-7.93, 2.31, 26.83], [-6.16, 2.94, 27.23], [-7.65, 0.5, 25.94], [-10.67, -5.98, 44.92], [-2.6, 0.22, 45.17], [-2.24, 0.36, 43.16], [-4.31, -9.66, 43.1], [-1.46, -1.54, 43.09], [-10.71, -6.03, 41.02], [-2.48, 0.28, 41.07], [-2.29, 0.33, 39.02], [-4.23, -9.69, 39.02], [-1.33, -1.49, 39.02], [-7.12, 4.88, 36.95], [-2.29, 0.33, 36.95], [-2.29, 0.33, 34.89], [-4.23, -9.69, 34.89], [-1.33, -1.49, 34.89], [-7.12, 4.88, 32.83], [-2.29, 0.33, 32.83], [-2.26, 0.28, 30.78], [-4.14, -9.86, 30.99], [-1.46, -1.61, 30.65], [-7.08, 4.91, 28.78], [-1.88, 0.6, 28.73], [-2.37, 0.22, 26.82], [-3.98, -9.96, 25.96], [-1.31, -1.55, 27.36]], "largest_force_eV_per_A": 0.057}, "notes_on_the_results": {"known_limit": "The crystals have begun to react or mix, which the values include, where atoms have lost at least half of their shortest bonds to their own crystal and are bonded to the other: 2 O of SrZrO₃ (from Zr to Al). Where a line on other endings gives only their values, their warnings weren't printed. Such an ending may have a field, charge in its bands, next to no gap or rearranged atoms, as about half of those in a test of junctions did. Our DFT code often warns that a k-mesh, which is shifted off Γ, lacks the crystal's symmetry. For 107 bulk crystals with that warning, the HSE06 gaps were within 0.1 eV of VASP's. Its effect on the slabs is untested.", "warnings": ["The interface has rearranged, moving an atom of O in SrZrO₃ by 1.7 Å. The work includes that, and another search could end elsewhere."]}, "run_times": ["structure search with the learned potential PET-MAD and D3 (250 atoms): 730 s on 16 vCPUs (AMD EPYC).", "r²SCAN+rVV10 potentials and edges of a bulk crystal in our DFT code, 2 runs (2 to 5 atoms): 4 to 12 s each on 16 vCPUs (AMD EPYC).", "HSE06 band edges of a bulk crystal in our DFT code, 2 runs (2 to 5 atoms): 4 to 7 s each on 16 vCPUs (AMD EPYC).", "r²SCAN+rVV10 relaxation of a slab in our DFT code, 5 runs (100 to 250 atoms): 26 to 672 s each on 16 vCPUs (AMD EPYC).", "r²SCAN+rVV10 single point of a slab in our DFT code, 5 runs (100 to 250 atoms): 67 to 387 s each on 16 vCPUs (AMD EPYC, Intel Xeon)."]}